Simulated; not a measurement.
{"series": "Adsorption of OHx on amorphous Si₂N₂O with 1.7 NH₂, 3.4 OH and 3.4 NH per nm²", "what_changes": "the number of H", "about": "These values are gathered from the members' own records, and the series may have further members that aren't given here. A pair of members is compared in the methods that have both. The methods disagree on it if two put it in opposite orders, each by more than any stated margin, and it's otherwise too close to tell if one is within that margin. Signs are counted likewise. A percentage is null where the mean size is within the margin. Agreement between methods doesn't show that they're right.", "quantities": [{"quantity": "adsorption energy, in eV", "methods_and_checks": ["Plane-wave PAW DFT, with one adsorbate in a periodic slab's cell. A learned potential proposed the poses, r²SCAN+rVV10 relaxed the best, and the other functionals took its lowest structure, which they relaxed again on metals and left as it was elsewhere, so another form may be lower in them. Each value is for the lowest structure found in which the adsorbate stays whole, counted from the clean slab and the free adsorbate, and is negative for binding. A member that reacted in every start, or in effect in its lowest structure, is missing. Reactions weren't searched for and no barrier was calculated, so a member with no remark on a lower product may be only metastable too. Members can also differ in their cell, as each one's coverage shows, and unlike surfaces in their slab's thickness and in how fully they're ended."], "members": [{"member": "O", "note": "0.8 per nm²; O bonded to the surface's Si at 1.67 Å, with 1 Si–N bond of the slab opened, reaching below the outermost atoms; counted from a metastable form of the clean slab; its class is unchecked against measurements", "r²SCAN+rVV10": -3.46, "rev-vdW-DF2": -3.69, "RPBE-D3": -3.2, "HSE06-D3": -3.29, "ωB97M-V": -3.41}, {"member": "OH", "note": "0.8 per nm²; O bonded to the surface's Si at 1.63 Å, hydrogen-bonded, with 1 Si–N bond of the slab opened; counted from a metastable form of the clean slab; its class is unchecked against measurements", "r²SCAN+rVV10": -2.49, "rev-vdW-DF2": -2.46, "RPBE-D3": -2.22, "HSE06-D3": -2.21, "ωB97M-V": -2.27}, {"member": "H2O", "note": "0.8 per nm²; hydrogen-bonded; counted from a metastable form of the clean slab; its class is unchecked against measurements", "r²SCAN+rVV10": -0.89, "rev-vdW-DF2": -0.83, "RPBE-D3": -0.71, "HSE06-D3": -0.86, "ωB97M-V": -0.8}], "agreement": {"margin": 0.05, "all methods": {"on_each_member's_sign": {"agree": 3, "disagree": 0}, "on_each_pair's_order": {"agree": 3, "disagree": 0}}, "rev-vdW-DF2 against r²SCAN+rVV10": {"on_each_member's_sign": {"agree": 3, "disagree": 0}, "on_each_pair's_order": {"agree": 3, "disagree": 0}, "mean_difference": -0.0467, "mean_absolute_difference_as_percent_of_the_mean_size": 4.7, "mean_absolute_difference_in_changes_between_members_as_percent_of_their_mean_size": 11.3}, "RPBE-D3 against r²SCAN+rVV10": {"on_each_member's_sign": {"agree": 3, "disagree": 0}, "on_each_pair's_order": {"agree": 3, "disagree": 0}, "mean_difference": 0.237, "mean_absolute_difference_as_percent_of_the_mean_size": 10.4, "mean_absolute_difference_in_changes_between_members_as_percent_of_their_mean_size": 3.5}, "HSE06-D3 against r²SCAN+rVV10": {"on_each_member's_sign": {"agree": 3, "disagree": 0}, "on_each_pair's_order": {"agree": 3, "disagree": 0}, "mean_difference": 0.16, "mean_absolute_difference_as_percent_of_the_mean_size": 7.0, "mean_absolute_difference_in_changes_between_members_as_percent_of_their_mean_size": 9.7}, "ωB97M-V against r²SCAN+rVV10": {"on_each_member's_sign": {"agree": 3, "disagree": 0}, "on_each_pair's_order": {"agree": 3, "disagree": 0}, "mean_difference": 0.12, "mean_absolute_difference_as_percent_of_the_mean_size": 5.3, "mean_absolute_difference_in_changes_between_members_as_percent_of_their_mean_size": 6.6}}}]}